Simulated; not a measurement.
{"material": "a (110) superlattice of perovskite BaTiO₃ and BaSnO₃, with 1 and 1 planes of cations in turn, stress-free", "wanted": "its energy against competing phases", "series": ["a (110) superlattice of perovskite BaTiO₃ and another oxide, with 1 and 1 planes of cations in turn, stress-free: that oxide changes", "a (hkl) superlattice of perovskite BaTiO₃ and BaSnO₃, with 1 and 1 planes of cations in turn, stress-free: the layers' plane changes", "a (110) superlattice of perovskite BaTiO₃ and BaSnO₃, stress-free: the number of planes of each changes"], "method": "Plane-wave PAW DFT in VASP 6.6.1 (a patched build, r10), at 0 K and without spin, in a neutral periodic cell, Ba₈Ti₄Sn₄O₂₄. It has a cutoff of 600 eV, mostly the GW potentials, a correction for Pulay stress, and 8 k-points, moved a quarter of a step off Γ. The learned potential PET-MAD searched for distortions from 34 shaken starts, and PBEsol relaxed its lowest 2 minima and went on from the lowest. Each functional relaxed the atoms and the lattice itself, and went on downhill wherever a vibration at Γ was unstable, alone or with a strain, whose stiffness was taken from the learned potential. So only distortions with this cell's period were tried. Each other phase has its own search and relaxations, in a cell and on a k-mesh of its own. HSE06's energies are for the r²SCAN+rVV10 structures, as PBEsol's on a fine k-mesh plus the hybrid's change from it on a coarse one.", "definitions": "A formula unit is that of the undoped host, BaTiO₃, with its share of any added or missing atoms. Energies have no zero-point or thermal part, and no surfaces. A cell's framework is the bonds of the cations on Ti's sites, up to 1.3 times each one's mean length. The cell counts as its phase while it keeps most of the ideal framework's bonds, gains few others, and keeps roughly its shape, so it may be tilted, distorted, or rebuilt around a dopant. Coordinations are Hoppe's effective ones. Other compounds of these elements, which weren't tried, may lie lower.", "known_errors": ["These energies have no check against measurements for such oxides.", "No superlattice has a check against measurements.", "In four cases, finer k-meshes moved these energies by up to 1.5 meV per formula unit (6% of that difference), and HSE06's by up to 4 meV (1% of that one).", "The learned potential slightly favours polar forms. Of the first 135 cells that were searched again from another seed, two ended lower, by 1 and 4 meV per formula unit. "], "a_formula_unit_could_split_into": {"perovskite BaTiO₃": 0.5, "perovskite BaSnO₃": 0.5}, "its energy over the compounds into which it could split, in meV per formula unit": {"r²SCAN+rVV10": -19.0, "PBEsol": -22.2, "LDA": -19.9, "HSE06": -18.2, "methods_agree_on_the_sign": "yes"}, "each_phase_in_r²SCAN+rVV10": {"perovskite": {"space_group": "P4mm", "a_b_c_A": [4.038, 4.038, 4.121], "volume_per_formula_unit_A3": 67.18, "mean_bond_A_and_coordination": {"Ba": [2.873, 11.9], "Sn": [2.067, 6.0], "Ti": [1.942, 5.2]}, "framework's_bonds": {"ideal": 48, "lost": 0, "new": 0}, "largest_shift_from_an_ideal_site_A": 0.18, "HSE06_gap_eV": 4.19}, "perovskite BaTiO₃": {"space_group": "R3m", "a_b_c_A": [4.005, 4.005, 4.007], "volume_per_formula_unit_A3": 64.27, "mean_bond_A_and_coordination": {"Ba": [2.829, 11.9], "Ti": [1.952, 5.1]}, "framework's_bonds": {"ideal": 24, "lost": 0, "new": 0}, "largest_shift_from_an_ideal_site_A": 0.19, "HSE06_gap_eV": 3.87}, "perovskite BaSnO₃": {"space_group": "Pm-3m", "a_b_c_A": [4.121, 4.121, 4.121], "volume_per_formula_unit_A3": 69.98, "mean_bond_A_and_coordination": {"Ba": [2.914, 12.0], "Sn": [2.06, 6.0]}, "framework's_bonds": {"ideal": 24, "lost": 0, "new": 0}, "largest_shift_from_an_ideal_site_A": 0.0, "HSE06_gap_eV": 2.63}}, "run_times": ["a search with the learned potential PET-MAD, 3 runs (20 to 40 atoms): 73 to 93 s each on 16 vCPUs (AMD EPYC, Intel Xeon).", "PBEsol relaxation in VASP, 3 runs (40 atoms): 189 to 444 s each on 32 vCPUs (AMD EPYC, Intel Xeon).", "PBEsol forces on displaced atoms in VASP (40 atoms): 2,242 s on 32 vCPUs (AMD EPYC).", "r²SCAN+rVV10 relaxation in VASP (40 atoms): 1,624 s on 32 vCPUs (AMD EPYC).", "PBEsol permittivity and Born charges by perturbation theory in VASP, 2 runs (40 atoms): 2,445 to 2,643 s each on 32 vCPUs (AMD EPYC).", "r²SCAN+rVV10 forces on displaced atoms in VASP, 2 runs (40 atoms): 995 to 1,126 s each on 32 vCPUs (AMD EPYC, Intel Xeon).", "r²SCAN+rVV10 relaxation under constant forces in VASP (40 atoms): 1,138 s on 32 vCPUs (AMD EPYC).", "r²SCAN+rVV10 levels on a fine mesh in VASP (40 atoms): 970 s on 32 vCPUs (AMD EPYC).", "PBEsol relaxation under constant forces in VASP (40 atoms): 241 s on 32 vCPUs (AMD EPYC).", "PBEsol levels on a fine mesh in VASP, 2 runs (40 atoms): 796 to 799 s each on 32 vCPUs (AMD EPYC).", "LDA relaxation in VASP (40 atoms): 427 s on 32 vCPUs (AMD EPYC).", "LDA forces on displaced atoms in VASP (40 atoms): 955 s on 32 vCPUs (AMD EPYC).", "LDA permittivity and Born charges by perturbation theory in VASP (40 atoms): 2,329 s on 32 vCPUs (Intel Xeon).", "LDA relaxation under constant forces in VASP (40 atoms): 388 s on 32 vCPUs (AMD EPYC).", "LDA levels on a fine mesh in VASP (40 atoms): 797 s on 32 vCPUs (AMD EPYC).", "HSE06 single point in VASP, 3 runs (20 to 40 atoms): 410 to 1,704 s each on 32 vCPUs (AMD EPYC).", "dielectric-dependent hybrid single point in VASP (40 atoms): 1,147 s on 32 vCPUs (AMD EPYC).", "PBEsol relaxation in VASP, 7 runs (20 atoms): 140 to 409 s each on 16 vCPUs (AMD EPYC, Intel Xeon).", "PBEsol forces on displaced atoms in VASP, 4 runs (20 atoms): 578 to 845 s each on 16 vCPUs (AMD EPYC).", "r²SCAN+rVV10 relaxation in VASP, 2 runs (20 atoms): 628 to 1,662 s each on 16 vCPUs (AMD EPYC).", "PBEsol permittivity and Born charges by perturbation theory in VASP, 2 runs (20 atoms): 1,086 to 1,120 s each on 16 vCPUs (AMD EPYC, Intel Xeon).", "r²SCAN+rVV10 forces on displaced atoms in VASP, 4 runs (20 atoms): 716 to 1,218 s each on 16 vCPUs (AMD EPYC).", "LDA relaxation in VASP, 2 runs (20 atoms): 174 to 349 s each on 16 vCPUs (AMD EPYC, Intel Xeon).", "LDA forces on displaced atoms in VASP, 2 runs (20 atoms): 438 to 547 s each on 16 vCPUs (AMD EPYC).", "PBEsol levels on a fine mesh in VASP, 2 runs (20 atoms): 127 to 291 s each on 16 vCPUs (AMD EPYC, Intel Xeon)."]}